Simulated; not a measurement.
{"formula": "Ba8Sb5S", "space_group": "I-4", "property": "Bader charges", "method": {"name": "r²SCAN+rVV10, with Bader's analysis of the density", "program": "our DFT code", "known_error": "In our tests on over 100 crystals, our DFT code's and VASP's mean charges of an element differed by 0.01 e in the median, and by about 0.3 e at most, in perchlorates, where our DFT code's match a calculation with all the electrons."}, "notes": ["A Bader charge is not an oxidation state: in a salt it's usually smaller, and in an alloy it also counts how the atoms share the space.", "Our own script averages the atoms' charges, and gives any maximum of the density on a bond between two like atoms of a non-metal or metalloid to those atoms.", "Electrons between the atoms, as in an electride, count as an atom's unless the density has a maximum there.", "The values leave out spin–orbit coupling."], "caution": "The crystal's structure or ground state is in some doubt; see the notes after the results.", "values": {"mean_charges_e": {"Ba": 1.28, "Sb": -1.74, "S": -1.5}, "mean_basin_volumes_Å3": {"Ba": 30.2, "Sb": 53.6, "S": 40.4}}, "structure": {"cell": {"a": 10.301, "c": 10.369}, "sites": [["Ba", "8g", 0.0688, 0.1899, 0.2994], ["Ba", "8g", 0.0733, 0.324, 0.9466], ["Sb", "2a", 0, 0, 0], ["Sb", "8g", 0.1249, 0.2496, 0.6242], ["S", "2c", 0, 0.5, 0.25]], "relaxed_in": "r²SCAN+rVV10", "starting_structure": "a guess, made by putting other elements into a known structure and scaling its cell"}, "ground_state": {"method": "r²SCAN+rVV10", "program": "our DFT code", "energy_above_hull_meV_per_atom": 33, "magnetic_order": "none"}, "notes_on_the_results": {"notes": ["The remaining notes are on the crystal's structure and ground state.", "The ground state's Fermi level lies about 0.3 eV below a gap of about 1.2 eV, with 1 hole between them for every 14 atoms.", "Spin–orbit coupling takes the ground state's density of states at the Fermi level from 0.67 to 0.44 per eV per atom. So large a change may come from a sharp peak, and is then unreliable."]}, "run_times": {"this_property": ["Our DFT code, r²SCAN+rVV10 single point with Bader charges (14 atoms, 192 k-points): 25 s on 16 vCPUs (AMD EPYC)."]}}